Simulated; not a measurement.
{"series": "Wet etching by F⁻, with 3 further water molecules: SiF–NHSiH₃, with F or NHSiH₃ on the centre", "what_changes": "the number of NHSiH₃ groups on the centre", "about": "These values are gathered from the members' own records, and the series may have further members that aren't given here. A pair of members is compared in the methods that have both. The methods disagree on it if two put it in opposite orders, each by more than any stated margin, and it's otherwise too close to tell if one is within that margin. Signs are counted likewise. A percentage is null where the mean size is within the margin. Agreement between methods doesn't show that they're right.", "quantities": [{"quantity": "the free-energy barrier at 25 °C, in kJ/mol, as the largest rise from the separate reactants, their complex or an intermediate", "methods_and_checks": ["Each cluster is a free molecule, whose name gives the bond that breaks after a dash, or as atoms 1 and 2 of its SMILES, and one step's rate isn't a film's etch rate. The functionals' values are def2-TZVPD single points by PySCF 2.15.1, in SMD water unless another continuum is named, on B3LYP-D4's structures, which a learned potential proposed, and with B3LYP-D4's vibrations. Any CCSD(T) is Psi4 1.11's DLPNO, with MP2's correction to the basis limit and ωB97M-V's solvation. The separate reactants are the cluster alone, and the etchant with its waters, each at 1 mol/L but for water, which is pure. Every method's barrier is along the path whose top is the lowest found by ωB97M-V, though it may start from a minimum beside that path, and every method's highest free energy is on that same path, which needn't be the lowest by the other methods. These calculations missed their check against measurements. ωB97M-V's barriers are 13 kJ/mol (17%) off on average for molecules in water, and order 49 of 53 clearly different pairs rightly, but its differences are about as far off as the measured ones are large. Against films' etch rates it's 27 kJ/mol (30%) off for Si, Ge and their compounds, and 44 (54%) too low for metals' oxides. It orders only 24 of 35 clear pairs of films rightly, and wrongly makes nitride faster than silica in dilute HF, and Ge slower than Si in H₂O₂."], "members": [{"member": "SiF₃–NHSiH₃", "note": "Associative. Its record lists a doubt.", "ωB97M-V": 49.8, "PBE0-D3(BJ)": 45.1, "r²SCAN-D4": 34.0, "LC-ωPBE-D3(BJ)": 44.9, "CCSD(T)": 58.1, "ωB97M-V in C-PCM": 48.4}, {"member": "Si(NHSiH₃)F₂–NHSiH₃", "note": "Associative.", "ωB97M-V": 63.3, "PBE0-D3(BJ)": 61.9, "r²SCAN-D4": 60.4, "LC-ωPBE-D3(BJ)": 64.5, "CCSD(T)": 69.9, "ωB97M-V in C-PCM": 60.3}, {"member": "Si(NHSiH₃)₂F–NHSiH₃", "note": "Associative.", "ωB97M-V": 76.5, "PBE0-D3(BJ)": 90.3, "r²SCAN-D4": 72.7, "LC-ωPBE-D3(BJ)": 88.9, "CCSD(T)": 89.1, "ωB97M-V in C-PCM": 77.1}], "agreement": {"margin": 4.0, "all methods": {"on_each_member's_sign": {"agree": 3, "disagree": 0}, "on_each_pair's_order": {"agree": 3, "disagree": 0}}, "PBE0-D3(BJ) against ωB97M-V": {"on_each_member's_sign": {"agree": 3, "disagree": 0}, "on_each_pair's_order": {"agree": 3, "disagree": 0}, "mean_difference": 2.57, "mean_absolute_difference_as_percent_of_the_mean_size": 10.5, "mean_absolute_difference_in_changes_between_members_as_percent_of_their_mean_size": 69.3}, "r²SCAN-D4 against ωB97M-V": {"on_each_member's_sign": {"agree": 3, "disagree": 0}, "on_each_pair's_order": {"agree": 3, "disagree": 0}, "mean_difference": -7.5, "mean_absolute_difference_as_percent_of_the_mean_size": 11.9, "mean_absolute_difference_in_changes_between_members_as_percent_of_their_mean_size": 48.3}, "LC-ωPBE-D3(BJ) against ωB97M-V": {"on_each_member's_sign": {"agree": 3, "disagree": 0}, "on_each_pair's_order": {"agree": 3, "disagree": 0}, "mean_difference": 2.9, "mean_absolute_difference_as_percent_of_the_mean_size": 9.8, "mean_absolute_difference_in_changes_between_members_as_percent_of_their_mean_size": 64.8}, "CCSD(T) against ωB97M-V": {"on_each_member's_sign": {"agree": 3, "disagree": 0}, "on_each_pair's_order": {"agree": 3, "disagree": 0}, "mean_difference": 9.17, "mean_absolute_difference_as_percent_of_the_mean_size": 14.5, "mean_absolute_difference_in_changes_between_members_as_percent_of_their_mean_size": 22.5}, "ωB97M-V in C-PCM against ωB97M-V": {"on_each_member's_sign": {"agree": 3, "disagree": 0}, "on_each_pair's_order": {"agree": 3, "disagree": 0}, "mean_difference": -1.27, "mean_absolute_difference_as_percent_of_the_mean_size": 2.6, "mean_absolute_difference_in_changes_between_members_as_percent_of_their_mean_size": 13.5}}}, {"quantity": "the path's highest free energy above the separate reactants at 25 °C, in kJ/mol", "methods_and_checks": ["Each cluster is a free molecule, whose name gives the bond that breaks after a dash, or as atoms 1 and 2 of its SMILES, and one step's rate isn't a film's etch rate. The functionals' values are def2-TZVPD single points by PySCF 2.15.1, in SMD water unless another continuum is named, on B3LYP-D4's structures, which a learned potential proposed, and with B3LYP-D4's vibrations. Any CCSD(T) is Psi4 1.11's DLPNO, with MP2's correction to the basis limit and ωB97M-V's solvation. The separate reactants are the cluster alone, and the etchant with its waters, each at 1 mol/L but for water, which is pure. Every method's barrier is along the path whose top is the lowest found by ωB97M-V, though it may start from a minimum beside that path, and every method's highest free energy is on that same path, which needn't be the lowest by the other methods. These calculations missed their check against measurements. ωB97M-V's barriers are 13 kJ/mol (17%) off on average for molecules in water, and order 49 of 53 clearly different pairs rightly, but its differences are about as far off as the measured ones are large. Against films' etch rates it's 27 kJ/mol (30%) off for Si, Ge and their compounds, and 44 (54%) too low for metals' oxides. It orders only 24 of 35 clear pairs of films rightly, and wrongly makes nitride faster than silica in dilute HF, and Ge slower than Si in H₂O₂."], "members": [{"member": "SiF₃–NHSiH₃", "ωB97M-V": 21.0, "PBE0-D3(BJ)": 21.3, "r²SCAN-D4": 16.4, "LC-ωPBE-D3(BJ)": 23.7, "CCSD(T)": 29.3, "ωB97M-V in C-PCM": 23.9}, {"member": "Si(NHSiH₃)F₂–NHSiH₃", "ωB97M-V": 50.6, "PBE0-D3(BJ)": 56.4, "r²SCAN-D4": 44.9, "LC-ωPBE-D3(BJ)": 60.7, "CCSD(T)": 61.1, "ωB97M-V in C-PCM": 45.3}, {"member": "Si(NHSiH₃)₂F–NHSiH₃", "ωB97M-V": 76.5, "PBE0-D3(BJ)": 90.3, "r²SCAN-D4": 72.7, "LC-ωPBE-D3(BJ)": 88.9, "CCSD(T)": 89.1, "ωB97M-V in C-PCM": 77.1}], "agreement": {"margin": 4.0, "all methods": {"on_each_member's_sign": {"agree": 3, "disagree": 0}, "on_each_pair's_order": {"agree": 3, "disagree": 0}}, "PBE0-D3(BJ) against ωB97M-V": {"on_each_member's_sign": {"agree": 3, "disagree": 0}, "on_each_pair's_order": {"agree": 3, "disagree": 0}, "mean_difference": 6.63, "mean_absolute_difference_as_percent_of_the_mean_size": 13.4, "mean_absolute_difference_in_changes_between_members_as_percent_of_their_mean_size": 24.3}, "r²SCAN-D4 against ωB97M-V": {"on_each_member's_sign": {"agree": 3, "disagree": 0}, "on_each_pair's_order": {"agree": 3, "disagree": 0}, "mean_difference": -4.7, "mean_absolute_difference_as_percent_of_the_mean_size": 9.5, "mean_absolute_difference_in_changes_between_members_as_percent_of_their_mean_size": 3.4}, "LC-ωPBE-D3(BJ) against ωB97M-V": {"on_each_member's_sign": {"agree": 3, "disagree": 0}, "on_each_pair's_order": {"agree": 3, "disagree": 0}, "mean_difference": 8.4, "mean_absolute_difference_as_percent_of_the_mean_size": 17.0, "mean_absolute_difference_in_changes_between_members_as_percent_of_their_mean_size": 17.5}, "CCSD(T) against ωB97M-V": {"on_each_member's_sign": {"agree": 3, "disagree": 0}, "on_each_pair's_order": {"agree": 3, "disagree": 0}, "mean_difference": 10.5, "mean_absolute_difference_as_percent_of_the_mean_size": 21.2, "mean_absolute_difference_in_changes_between_members_as_percent_of_their_mean_size": 7.7}, "ωB97M-V in C-PCM against ωB97M-V": {"on_each_member's_sign": {"agree": 3, "disagree": 0}, "on_each_pair's_order": {"agree": 3, "disagree": 0}, "mean_difference": -0.6, "mean_absolute_difference_as_percent_of_the_mean_size": 5.9, "mean_absolute_difference_in_changes_between_members_as_percent_of_their_mean_size": 14.8}}}]}